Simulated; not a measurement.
{"formula": "ScSi4B18C", "space_group": "C2/m", "property": "lattice thermal conductivity", "of": {"temperature_K": 600}, "method": {"name": "the phonons' Boltzmann equation with three-phonon, four-phonon and isotope scattering, and wave-like tunnelling between branches, on forces from r²SCAN", "program": "The DFT code, phono3py 4.13 and FourPhonon 1.3, with our own scripts for the force constants", "known_error": "In our test of r²SCAN near 300 K on 44 crystals that are bonded in three dimensions, it lay typically 13% above single crystals' measured values and 50% above polycrystals', and one in ten was off by a factor of 2."}, "notes": ["The crystal is taken as perfectly ordered, and any mixing of its elements on one kind of site, as in a solid solution, would usually lower the conductivity, and greatly if their masses differ widely.", "The conductivity is a mean over directions, for the perfect lattice as it is at 0 K, whether or not that survives to this temperature.", "The force constants were fitted to the forces in 70 randomly displaced supercells, with Born charges found by perturbation theory with r²SCAN.", "The strongest bonds set the cubic forces' share, which says little of a loosely held atom.", "The carriers' medians are weighted by the heat that each mode carries, and that of the free path needn't be the product of the other two. These medians follow whichever modes still carry the heat, so more scattering can raise them.", "Branches are counted from the lowest at each wavevector.", "The phonons' mesh has 90 wavevectors, and a listed mode's share of the heat is that of all its equivalent wavevectors together. The modes nearest Γ also stand for the longer waves that the mesh misses, so their shares, and those of the lowest frequencies, depend on the mesh.", "Tunnelling between branches is in the conductivity, and is left out of the shares of the heat and of the medians.", "Wavevectors q are in the reciprocal axes of the conventional cell.", "The remaining notes are on the crystal's structure and ground state.", "In an intermetallic compound, boride, carbide or silicide of a transition metal, the gap in r²SCAN can be too wide as well as too narrow."], "structure": {"cell": {"a": 12.193, "b": 9.961, "c": 7.83, "beta": 104.95}, "sites": [["Sc", "4e", 0.25, 0.25, 0], ["Si", "4i", 0.0715, 0, 0.9273], ["Si", "4i", 0.2357, 0, 0.1572], ["Si", "8j", 0.0403, 0.1932, 0.7575], ["B", "4i", 0.376, 0, 0.0627], ["B", "4i", 0.4881, 0, 0.7694], ["B", "8j", 0.035, 0.356, 0.9135], ["B", "8j", 0.1101, 0.41, 0.1265], ["B", "8j", 0.118, 0.2045, 0.393], ["B", "8j", 0.142, 0.3705, 0.4881], ["B", "8j", 0.1574, 0.2192, 0.6246], ["B", "8j", 0.1972, 0.3235, 0.3007], ["B", "8j", 0.2117, 0.0851, 0.5219], ["B", "8j", 0.2386, 0.1537, 0.325], ["C", "4i", 0.4482, 0, 0.5509]], "relaxed_in": "r²SCAN", "starting_structure": "a guess, made by putting other elements into another crystal's structure, and relaxing or resizing it with learned potentials"}, "values": {"conductivity_W_per_m_K": 6.9, "conductivity_by_axis_W_per_m_K": {"a": 8.2, "b": 4.7, "c": 7.6}, "principal_conductivities_W_per_m_K": [4.7, 7.3, 8.7], "isotopically_pure_conductivity_W_per_m_K": 7.2, "conductivity_in_100_nm_grains_W_per_m_K": 4.9, "conductivity_by_axis_within_one_100_nm_grain_W_per_m_K": {"a": 5.2, "b": 4.1, "c": 5.1}, "frequency_below_which_heat_is_carried_in_100_nm_grains_cm-1": {"50%": 173, "90%": 467}, "percent_of_heat_by_the_lowest_three_branches_in_100_nm_grains": 24, "lattice_thermal_diffusivity_mm2_per_s": 2.0, "isochoric_heat_capacity_MJ_per_m3_K": 3.53, "heat_carriers": {"median_free_path_nm": 30, "median_speed_km_per_s": 5.1, "median_lifetime_ps": 6.5, "percent_of_heat_capacity_that_carries_half_the_heat": 0.25}, "frequency_below_which_heat_is_carried_cm-1": {"50%": 130, "90%": 415}, "percent_of_heat_by_frequency_cm-1": {"0 to 100": 31, "100 to 200": 43, "200 to 300": 8, "300 to 400": 7, "400 to 500": 5, "500 to 600": 2, "over 600": 3}, "percent_of_heat_by_branch": {"1": 12, "2": 21, "3": 1, "4": 17, "5": 1, "6": 4, "7 to 144": 44}, "modes_that_carry_the_most_heat": [{"branch": 2, "at": "q = (1/3, 0, 0)", "equivalent_wavevectors": 2, "frequency_cm-1": 77, "speed_km_per_s": 7.8, "lifetime_ps": 27, "percent_of_heat": 9.2}, {"branch": 4, "at": "q = (0, 0, 1/5)", "equivalent_wavevectors": 2, "frequency_cm-1": 102, "speed_km_per_s": 11, "lifetime_ps": 14, "percent_of_heat": 8.4}, {"branch": 4, "at": "q = (1/3, 0, 0)", "equivalent_wavevectors": 2, "frequency_cm-1": 112, "speed_km_per_s": 11, "lifetime_ps": 10, "percent_of_heat": 7.3}, {"branch": 7, "at": "q = (1/3, 0, −1/5)", "equivalent_wavevectors": 2, "frequency_cm-1": 131, "speed_km_per_s": 9.9, "lifetime_ps": 9.8, "percent_of_heat": 5.3}, {"branch": 2, "at": "q = (0, 0, 1/5)", "equivalent_wavevectors": 2, "frequency_cm-1": 70, "speed_km_per_s": 7.8, "lifetime_ps": 15, "percent_of_heat": 4.6}, {"branch": 1, "at": "q = (0, 1/3, 0)", "equivalent_wavevectors": 2, "frequency_cm-1": 72, "speed_km_per_s": 5.6, "lifetime_ps": 14, "percent_of_heat": 3.3}, {"branch": 1, "at": "q = (0, 0, 1/5)", "equivalent_wavevectors": 2, "frequency_cm-1": 70, "speed_km_per_s": 6.9, "lifetime_ps": 12, "percent_of_heat": 2.8}, {"branch": 2, "at": "q = (1/3, 0, −1/5)", "equivalent_wavevectors": 2, "frequency_cm-1": 73, "speed_km_per_s": 5.8, "lifetime_ps": 13, "percent_of_heat": 2.4}], "heat_capacity_weighted_anharmonic_linewidth_percent_of_frequency": 1.1, "cubic_forces_at_classical_thermal_displacements_percent_of_harmonic": 18, "four_phonon_percent_of_heat_carrying_phonons_scattering": 10, "tunnelling_percent_of_conductivity": 14}, "ground_state": {"method": "r²SCAN", "program": "dft", "energy_above_hull_meV_per_atom": 0, "magnetic_order": "none"}, "notes_on_the_results": {"notes": ["The direction of the lowest principal value lies along b.", "The conductivity would be 16% higher without four-phonon scattering, and unchanged in the relaxation-time approximation.", "Our own correction for the longest sound waves, which phono3py's mesh samples poorly, gives 17% of the conductivity.", "The grains' walls are taken to scatter every phonon. The conductivity in grains includes 0.94 W/(m K) of tunnelling, which was calculated again with the walls' scattering added to the modes' widths. The values by axis within one grain include tunnelling.", "Tunnelling isn't calculated again for the mean values without four-phonon scattering and with one isotope of each element, but is held at 0.94 W/(m K).", "By the fitted force constants, the lowest optical mode at Γ is 89 cm⁻¹, with 87% of its kinetic energy on Sc; and the lowest mode of the waves that double the cell, at the zone-boundary point q = (1, 0, 0), is 85 cm⁻¹, moving the atoms mostly along b, with 90% of its kinetic energy on Sc. A mode can be low because its atoms are heavy, so these shares needn't show which atom is held most loosely.", "A separate calculation of its harmonic spectrum, by frozen waves, found no imaginary mode at its own wavevectors."]}, "run_times": {"this_property": ["Drawing of randomly displaced supercells: 8 s on 4 vCPUs (Intel Xeon).", "r²SCAN single point, 74 runs: from 12 s (144 atoms, 4 k-points) to 91 s (240 atoms, 12 k-points) on 16 vCPUs (Intel Xeon), summing to 39 min.", "r²SCAN DFPT permittivity and Born charges with their ground state (48 atoms, 50 k-points, further k-points of its own for the field's response): 2.3 min on 16 vCPUs (Intel Xeon).", "phono3py and FourPhonon, phonon Boltzmann transport with three-phonon scattering and randomly sampled four-phonon processes, after a fit of force constants to given forces (48 atoms, 90 three-phonon q-points): 22 min on 16 vCPUs (AMD EPYC).", "Together these used 17 vCPU-hours."]}}